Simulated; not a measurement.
{"material": "I4/mmm Nd₂O₂Te(102) on P-3m1 Sm₂O₂S(01-11)", "family": "junctions of semiconductors and insulators", "design": {"substrate": "Sm2O2S", "film": "Nd2O2Te", "fit": 1}, "method": "One abrupt interface between two stoichiometric slabs in vacuum, at 0 K, with the film strained to the substrate. Indices are on the axes of each space group's standard setting. Each crystal was relaxed beforehand in r²SCAN+rVV10 in VASP. The learned potential PET-MAD ranked its faces and endings, and with D3 chose the arrangement, and but for magnetic metals and some other magnets set the film's thinning and inner displacements and each slab's far face, which DFT holds as they are. r²SCAN+rVV10 in our DFT code (PAW, 480 eV, dipole correction) relaxed up to 6 Å on each side of the interface, and the same atoms of each slab alone, for up to three pairs of endings. The values are those of the pair with the highest work of separation less the cost of its two cuts, which is the potential's less what the bare slabs gain in DFT. Band edges are those of the unstrained bulk crystals in HSE06, plus any spin–orbit shift from r²SCAN in VASP, lined up by the atoms' potentials in each slab's middle, and followed to the interface along any field there.", "check_against_measurements": {"summary": "The valence offsets were compared with published measurements on 103 pairs, whatever face was measured, and the conduction offsets on 40, many of them derived from measured gaps. They were 0.91 and 0.93 eV off (root mean square). Half of the valence offsets were within 0.38 eV, but 19 missed by over 1 eV, and the worst by 3.9 eV. Sorted afterwards, those with a face that is said to be made neutral by a partly filled plane, or with a warning of a field, did no better than predicting no change, and those with a gap of over 6 eV were about 1.2 eV off. The work and the dipole are unchecked. About a fifth of the library was added after this comparison: most of its magnets, ordered alloys and semimetals, every crystal of over 24 atoms, and those with Pr, Nd or a noble gas.", "properties": {"valence offset": {"bar": "missed, with a mean error in a change of 0.92 eV, against a bar of 0.35 and 1.76 for predicting no change", "least_change_taken_as_resolved": "0.95 eV"}, "conduction offset": {"bar": "missed, with a mean error in a change of 0.70 eV, against a bar of 0.35 and 1.42 for predicting no change", "least_change_taken_as_resolved": "0.95 eV"}}}, "known_limit": "Where our DFT code holds a lanthanide's 4f shell in the core, it uses pslibrary's PAW files with an added f projector. That projector was set by agreement with VASP, so a repeat in VASP isn't wholly independent.", "warnings": ["The 4f electrons of Nd and Sm are held in the core, as for a trivalent atom, by pslibrary's PAW files with an added f projector that was set by agreement with VASP.", "In real Nd₂O₂Te, 4f levels can lie inside this gap, which may then be narrower, and neither code has them.", "Nothing tests how far the two crystals would react in time, or whether this interface could be grown. Other faces, endings or oxygen contents can give very different values."], "substrate": {"formula": "Sm2O2S", "space_group": "P-3m1", "lattice_lengths_A": [3.892, 3.892, 6.72], "face": "(01-11)", "cells_in_the_ending": 1, "outer_planes_before_relaxing": "O, SmS at 0.8 Å, Sm at 1.0 Å, O at 1.8 Å", "on_the_relaxed_bare_face": "each element's outermost atom lies at a depth of 0.0 Å for O, 0.6 Å for Sm and 0.6 Å for S", "hse06_gap_eV": 3.93, "r2scan_rvv10_gap_without_spin_orbit_coupling_eV": 3.23, "spin_orbit_coupling_included": true, "bare_ionisation_energy_eV": 5.82, "bare_electron_affinity_eV": 1.89}, "film": {"formula": "Nd2O2Te", "space_group": "I4/mmm", "lattice_lengths_A": [4.046, 4.046, 12.863], "face": "(102)", "cells_in_the_ending": 1, "outer_planes_before_relaxing": "Nd, O₂Te at 0.6 Å, Nd at 1.2 Å, Nd at 1.7 Å", "on_the_relaxed_bare_face": "each element's outermost atom lies at a depth of 0.0 Å for Nd, 0.3 Å for O and 0.5 Å for Te", "note": "The lattice lengths are the unstrained crystal's, and the bare levels the strained film's.", "hse06_gap_eV": 2.17, "r2scan_rvv10_gap_without_spin_orbit_coupling_eV": 1.97, "spin_orbit_coupling_included": true, "bare_ionisation_energy_eV": 3.73, "bare_electron_affinity_eV": 1.56}, "fit": "1 cell of Nd₂O₂Te(102) on 2 of Sm₂O₂S(01-11), with [010] along [2-1-10], in 58.5 Å² and 115 atoms; the film is strained by −1.1% and −3.8% in the plane and +1.5% along its normal", "values": {"valence_offset_eV": 1.83, "conduction_offset_eV": 0.07, "work_of_separation_J_per_m2": 0.9, "shortest_distance_across_A": 2.38, "interface_dipole_eV": -0.26, "alignment": "between types I and II, as the two conduction edges are nearly level"}, "standard_errors": {}, "definitions": {"valence_offset_eV": "The film's valence edge less the substrate's.", "conduction_offset_eV": "The film's conduction edge less the substrate's.", "work_of_separation_J_per_m2": "The energy to part the interface into two relaxed slabs, with the film still strained.", "shortest_distance_across_A": "The shortest distance between an atom of the substrate and one of the film.", "interface_dipole_eV": "How far joining raises the film's levels against the substrate's, from where a common vacuum level puts them."}, "search": ["the learned potential PET-MAD, with D3's dispersion, relaxed 32 placings, and has a work of separation of 0.88 J/m² for this one", "Sm₂O₂S ends, before relaxing and in one cell of its face, in O, SmS at 0.8 Å, Sm at 1.0 Å, O at 1.8 Å", "Nd₂O₂Te ends, before relaxing and in one cell of its face, in Nd, O₂Te at 0.6 Å, Nd at 1.2 Å, Nd at 1.7 Å", "the potential has no spin, and was given Y in place of Sm and La in place of Nd"], "other_endings": [], "bonding": "shortest distance across 2.38 Å (O–Sm, the film's atom first); contacts within 1.17 times their covalent radii and 0.7 Å of both atoms' shortest: O–Sm 3.4 per nm² at 2.38–2.68 Å, Nd–O 3.4 per nm² at 2.44–3.06 Å, Nd–S 1.7 per nm² at 2.81 Å, Nd–Sm 1.7 per nm² at 3.29 Å, Te–Sm 1.7 per nm² at 3.31 Å", "structure": {"cell_A": [[3.892, 0.0, 0.0], [0.0, 15.036, 0.0], [0.0, 0.0, 50.4]], "symbols": "O Sm S Sm O O Sm S Sm O O Sm S Sm O O Sm S Sm O O Sm S Sm O O Sm S Sm O O Sm S Sm O O Sm S Sm O O Sm S Sm O O Sm S Sm O O Sm S Sm O O Sm S Sm O Nd O O Te Nd Nd O O Te Nd Nd O O Te Nd Nd O O Te Nd Nd O O Te Nd Nd O O Te Nd Nd O O Te Nd Nd O O Te Nd Nd O O Te Nd Nd O O Te Nd Nd O O Te Nd", "substrate_atoms": 60, "positions_from_the_learned_potential_A": [[3.89, 3.27, 7.09], [1.94, 2.3, 7.63], [0.0, 14.96, 7.63], [3.89, 5.28, 8.02], [1.95, 4.32, 8.7], [1.95, 1.73, 9.79], [3.89, 0.71, 10.44], [3.89, 6.01, 10.67], [1.95, 3.78, 10.84], [0.0, 2.79, 11.49], [3.89, 0.25, 12.64], [0.0, 6.73, 13.38], [1.95, 4.53, 13.53], [3.89, 2.34, 13.69], [1.95, 1.3, 14.42], [3.89, 6.26, 15.66], [1.95, 5.21, 16.39], [3.89, 3.02, 16.55], [1.95, 0.83, 16.7], [1.95, 7.3, 17.44], [1.88, 4.72, 18.56], [3.8, 3.75, 19.2], [1.87, 1.51, 19.43], [1.87, 6.81, 19.58], [3.82, 5.78, 20.23], [3.63, 3.18, 21.34], [1.7, 2.28, 22.05], [3.83, 0.28, 22.78], [3.53, 5.13, 22.37], [1.6, 4.3, 22.93], [1.95, 10.79, 7.09], [3.89, 9.81, 7.63], [1.95, 7.44, 7.63], [1.95, 12.8, 8.02], [3.89, 11.84, 8.7], [0.0, 9.25, 9.79], [1.95, 8.23, 10.44], [1.94, 13.53, 10.67], [0.0, 11.3, 10.84], [1.95, 10.31, 11.49], [1.95, 7.77, 12.64], [1.95, 14.24, 13.38], [0.0, 12.05, 13.53], [1.95, 9.86, 13.69], [0.0, 8.82, 14.42], [1.95, 13.78, 15.66], [0.0, 12.73, 16.39], [1.95, 10.54, 16.55], [3.89, 8.35, 16.7], [0.0, 14.82, 17.44], [0.08, 12.3, 18.64], [2.05, 11.3, 19.33], [0.09, 9.11, 19.47], [0.06, 14.35, 19.62], [2.02, 13.41, 20.39], [2.23, 10.82, 21.52], [0.24, 9.88, 22.2], [2.06, 7.61, 22.2], [2.31, 12.88, 22.63], [0.38, 11.91, 23.17], [0.91, 7.3, 43.31], [2.85, 0.9, 42.82], [2.85, 8.33, 42.92], [2.85, 4.69, 42.84], [0.9, 1.96, 42.23], [2.85, 13.89, 41.6], [0.91, 7.45, 41.07], [0.91, 14.99, 41.0], [0.9, 11.25, 41.04], [2.85, 8.59, 40.48], [0.9, 5.38, 39.85], [2.85, 13.94, 39.27], [2.85, 6.52, 39.25], [2.85, 2.67, 39.3], [0.9, 15.02, 38.6], [2.85, 11.85, 38.11], [0.9, 5.39, 37.46], [0.91, 12.97, 37.45], [0.91, 9.18, 37.45], [2.85, 6.51, 36.87], [0.9, 3.26, 36.3], [2.85, 11.84, 35.73], [2.85, 4.38, 35.71], [2.85, 0.6, 35.72], [0.9, 12.97, 35.13], [2.85, 9.71, 34.57], [0.9, 3.26, 33.99], [0.91, 10.84, 33.97], [0.91, 7.05, 33.98], [2.85, 4.38, 33.39], [0.9, 1.13, 32.83], [2.85, 9.71, 32.25], [2.85, 2.25, 32.24], [2.85, 13.5, 32.24], [0.9, 10.84, 31.65], [2.85, 7.58, 31.09], [0.9, 1.13, 30.51], [0.91, 8.7, 30.5], [0.91, 4.92, 30.5], [2.83, 2.23, 29.83], [0.83, 14.16, 29.23], [2.91, 7.6, 28.75], [2.77, 0.19, 28.58], [2.79, 11.46, 28.68], [0.95, 8.72, 28.15], [3.0, 5.48, 27.56], [0.73, 14.19, 26.79], [1.05, 6.61, 27.04], [0.91, 2.84, 26.93], [2.7, 0.24, 26.15], [0.61, 12.13, 25.64], [3.13, 5.66, 25.03], [2.52, 13.18, 24.93], [2.92, 9.39, 25.25], [1.18, 6.74, 24.76]], "relaxed_positions_A": [[3.89, 3.27, 7.09], [1.94, 2.3, 7.63], [0.0, 14.96, 7.63], [3.89, 5.28, 8.02], [1.95, 4.32, 8.7], [1.95, 1.73, 9.79], [3.89, 0.71, 10.44], [3.89, 6.01, 10.67], [1.95, 3.78, 10.84], [0.0, 2.79, 11.49], [3.89, 0.25, 12.64], [0.0, 6.73, 13.38], [1.95, 4.53, 13.53], [3.89, 2.34, 13.69], [1.95, 1.3, 14.42], [3.89, 6.26, 15.66], [1.95, 5.21, 16.39], [3.89, 3.02, 16.55], [1.95, 0.83, 16.7], [1.95, 7.3, 17.44], [1.9, 4.72, 18.62], [3.84, 3.69, 19.33], [1.91, 1.49, 19.56], [1.9, 6.82, 19.69], [3.83, 5.76, 20.37], [3.72, 3.15, 21.55], [1.79, 2.21, 22.35], [3.9, 0.17, 23.0], [3.62, 5.17, 22.61], [1.68, 4.27, 23.22], [1.95, 10.79, 7.09], [3.89, 9.81, 7.63], [1.95, 7.44, 7.63], [1.95, 12.8, 8.02], [3.89, 11.84, 8.7], [0.0, 9.25, 9.79], [1.95, 8.23, 10.44], [1.94, 13.53, 10.67], [0.0, 11.3, 10.84], [1.95, 10.31, 11.49], [1.95, 7.77, 12.64], [1.95, 14.24, 13.38], [0.0, 12.05, 13.53], [1.95, 9.86, 13.69], [0.0, 8.82, 14.42], [1.95, 13.78, 15.66], [0.0, 12.73, 16.39], [1.95, 10.54, 16.55], [3.89, 8.35, 16.7], [0.0, 14.82, 17.44], [0.04, 12.3, 18.7], [2.0, 11.26, 19.45], [0.04, 9.07, 19.58], [0.03, 14.36, 19.75], [1.99, 13.37, 20.53], [2.16, 10.78, 21.7], [0.17, 9.78, 22.45], [1.91, 7.53, 22.42], [2.25, 12.87, 22.88], [0.34, 11.83, 23.49], [0.95, 7.22, 43.46], [2.9, 0.82, 42.96], [2.9, 8.26, 43.07], [2.9, 4.61, 42.99], [0.95, 1.89, 42.38], [2.9, 13.82, 41.74], [0.95, 7.38, 41.22], [0.95, 14.92, 41.15], [0.95, 11.18, 41.19], [2.9, 8.52, 40.63], [0.95, 5.31, 39.99], [2.9, 13.87, 39.42], [2.9, 6.44, 39.4], [2.9, 2.59, 39.44], [0.95, 14.95, 38.75], [2.9, 11.78, 38.25], [0.95, 5.32, 37.61], [0.95, 12.89, 37.6], [0.95, 9.11, 37.6], [2.9, 6.44, 37.01], [0.95, 3.18, 36.45], [2.9, 11.77, 35.87], [2.9, 4.31, 35.86], [2.9, 0.52, 35.86], [0.95, 12.89, 35.28], [2.9, 9.64, 34.71], [0.95, 3.19, 34.14], [0.95, 10.76, 34.12], [0.95, 6.97, 34.12], [2.9, 4.31, 33.54], [0.95, 1.05, 32.98], [2.9, 9.64, 32.4], [2.9, 2.18, 32.38], [2.9, 13.43, 32.39], [0.95, 10.76, 31.8], [2.9, 7.5, 31.24], [0.95, 1.06, 30.66], [0.95, 8.63, 30.65], [0.95, 4.84, 30.65], [2.88, 2.12, 30.03], [0.86, 14.1, 29.44], [2.99, 7.49, 28.93], [2.8, 0.09, 28.81], [2.81, 11.39, 28.87], [1.03, 8.6, 28.37], [3.1, 5.42, 27.73], [0.75, 14.1, 27.07], [1.15, 6.52, 27.27], [0.97, 2.75, 27.14], [2.72, 0.13, 26.48], [0.58, 12.09, 25.9], [3.26, 5.63, 25.22], [2.52, 13.13, 25.23], [3.01, 9.31, 25.55], [1.32, 6.7, 25.04]], "largest_force_eV_per_A": 0.066}, "notes_on_the_results": {"warnings": ["In the slab of Nd₂O₂Te, the elements' potentials have shifted from the bulk's by amounts that differ by 0.33 eV, and their mean places its edges."]}, "run_times": ["structure search with the learned potential PET-MAD and D3 (115 atoms): 174 s on 16 vCPUs (AMD EPYC).", "r²SCAN+rVV10 potentials and edges of a bulk crystal in our DFT code, 2 runs (5 atoms): 7 to 9 s each on 16 vCPUs (AMD EPYC, Intel Xeon).", "HSE06 band edges of a bulk crystal in our DFT code, 2 runs (5 atoms): 22 to 28 s each on 16 vCPUs (AMD EPYC).", "r²SCAN+rVV10 relaxation of a slab in our DFT code, 3 runs (55 to 115 atoms): 77 to 493 s each on 16 vCPUs (AMD EPYC, Intel Xeon).", "r²SCAN+rVV10 single point of a slab in our DFT code, 3 runs (55 to 115 atoms): 42 to 119 s each on 16 vCPUs (AMD EPYC)."]}